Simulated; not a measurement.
{"property": "nucleation of a metal on a surface: a small cluster, flat against heaped", "metal": "Ir", "atoms": 4, "substrate": "bare β-Mo₂N(001)", "series": ["Ir clusters on bare β-Mo₂N(001), by the number of atoms", "Clusters of 4 atoms on bare β-Mo₂N(001), by the metal", "Clusters of 4 Ir atoms, by the substrate"], "slab": "The slab was cut from the bulk crystal, with 4 atomic layers. The lowest 2 are held at the bulk's places. Its cell has 96 atoms. In r²SCAN+rVV10 this slab is slightly lower with weak magnetic moments, which may be an artefact of the functional.", "method": "Plane-wave PAW DFT, with a dipole correction, a 3×3 k-mesh and 0.15 eV of Gaussian smearing, from which the energies are extrapolated to none. PBEsol (cutoff 510 eV) chose the structures. r²SCAN+rVV10 (570 eV) and RPBE (510 eV) relaxed those again wherever they give a value, with no wider search. All are on r²SCAN+rVV10's lattice. In the DFT code each final energy had a search for lower electronic states with collinear spins, which doesn't try every magnetic order. There is no spin–orbit, zero-point or thermal term, and no vibrations were calculated. The free atom is in each method's lowest state, which needn't be the real atom's.", "search": "The learned potentials PET-MAD-S v1.6.0 and PET-OMat-S v1.0.0 (with D3) and a third one relaxed 450 random, grown and altered starts, and any that split or came within 4.3 Å of its periodic image was dropped. PBEsol at 450 eV on a 2×2 k-mesh shifted off Γ began to relax 25 of their low structures, and went on with 9, of which 5 had the full settings. A potential also chose some of the relaxations' steps, but every structure here ends on DFT's own forces (at most 0.06 eV/Å, or 0.08 in the other relaxed methods).", "definitions": "A cluster is heaped if an atom sits on top of others, or stands over 1.2 Å above one and clearly further from the slab, so an upright one counts. Any other is called flat, and can be tilted, puckered or even three-dimensional. Either may be a saddle. One under which a bond of the slab has parted counts apart, as reacted. Reactions, alloying and defects weren't searched for. But for their difference, the energies are of the lower of flat and heaped, and a positive binding is a gain.", "known_errors": "This method missed our own marks against measurements. In r²SCAN+rVV10, dimers' binding on metals had a median error of 47% (0.09 eV; always guessing the measured median gives 34%), too strong in 6 of 14, with the right sign in 10 of 11 changes over 0.1 eV. Lone atoms' binding, nearly all on metals, had a median error of 26% (0.53 eV; always guessing the measured median gives 15%), too strong in 21 of 26, with the right sign in 48 of 62 changes over 0.1 eV. Whether the flat cluster of six is the lower gave the observed wetting in 50 of 59 pairs, and wrongly said 'wets' in 9 and 'does not wet' in 0, while guessing that metals alone are wetted gets 50. No nitride, silica or passivated face was among these. A search of twice the effort from another seed, on 25 random pairs of this sort, ended over 0.1 eV lower for 8 of 129 structures and as much higher for 1 (by at most 1.2 eV, or 11% of that one's binding against free atoms). It found 6 forms that the first hadn't, and missed 3. With a denser mesh (and a metal one layer thicker) or a wider sheet, the binding per atom of 12 clusters of four against free atoms moved by at most 0.09 eV (2%). Heaped less flat moved by at most 0.11 eV (10% of its mean size), but for one case whose new search missed the lowest heap, by 2.0 eV.", "doubts": ["Some of these results are doubtful; see the notes after them."], "energies_eV": {"heaped less flat, for the whole cluster (positive if flat is lower)": {"PBEsol": 0.65, "r²SCAN+rVV10": 0.53, "RPBE": 0.19}, "binding per atom, against lone adatoms": {"PBEsol": 0.15, "r²SCAN+rVV10": 0.13, "RPBE": -0.07}, "binding of the last atom, against a lone adatom": {"PBEsol": 0.56, "r²SCAN+rVV10": 0.46, "RPBE": 0.04}, "energy per atom over the bulk metal": {"PBEsol": 1.02, "r²SCAN+rVV10": 1.04, "RPBE": 0.93}, "binding per atom, against free atoms": {"PBEsol": 7.36, "r²SCAN+rVV10": 6.54, "RPBE": 5.6}, "binding against two clusters, of 2 and 2 atoms": {"PBEsol": 1.92, "r²SCAN+rVV10": 1.9, "RPBE": 1.74}}, "agreement_on_the_sign": {"heaped less flat, for the whole cluster (positive if flat is lower)": "all 3 methods agree", "binding per atom, against lone adatoms": "the methods disagree"}, "reacted_over_the_lowest_intact_in_PBEsol_eV": -1.53, "structures_in_PBEsol": {"surface_cell_ang": [[12.01, 0.0], [0.0, 12.01]], "flat": {"shape": "planar", "raised_atoms": 0, "distances_between_neighbours_ang": [2.65, 2.71, 2.78], "each_atom's_nearest_in_the_slab_ang": ["N 1.91", "Mo 2.47, Mo 2.51, Mo 2.66", "Mo 2.47, Mo 2.52, Mo 2.62, Mo 2.73", "Mo 2.46, Mo 2.50, Mo 2.59, Mo 2.64"], "heights_over_the_clean_slab's_highest_atom_but_H_ang": [1.42, 1.23, 1.43, 0.85], "largest_move_of_a_slab_atom_but_H_ang": 0.56, "bader_charge_e": -2.37, "atoms'_Hirshfeld_moments_muB": [0.0, 0.0, 0.0, 0.0], "moment_of_the_cell_muB": 0.0, "work_function_eV": 4.42, "binding_within_the_cluster_lifted_off_and_frozen_eV": 9.65, "binding_of_that_frozen_cluster_to_the_slab_eV": 19.79, "distance_to_its_periodic_image_ang": 6.6, "atoms_from_its_middle_ang": ["Ir -0.06 0.48 0.18", "Ir 2.69 0.84 0.00", "Ir 0.07 -2.16 0.20", "Ir -2.69 0.84 -0.38"], "nearest_slab_atoms_ang": ["N 0.03 1.43 -1.47", "Mo -1.50 -1.08 -1.36", "Mo 1.56 -0.87 -1.38", "Mo -1.48 2.68 -1.57", "Mo 1.70 2.59 -1.49", "Mo -4.55 -0.59 -1.49", "Mo 1.48 -3.59 -1.49", "Mo -4.49 2.41 -1.50", "Mo 4.47 -0.47 -1.48", "Mo -1.45 -3.66 -1.51", "Mo 4.51 2.40 -1.52", "Mo -3.02 0.95 -3.23", "N -3.13 -2.26 -1.24", "N 3.14 -2.19 -1.31", "N 0.05 -5.16 -1.27", "N -3.10 4.06 -1.23", "Mo 3.08 1.00 -3.33"]}, "heaped": {"shape": "three-dimensional", "raised_atoms": 1, "distances_between_neighbours_ang": [2.46, 2.48, 2.48, 2.61, 2.62], "each_atom's_nearest_in_the_slab_ang": ["Mo 2.49, Mo 2.57, Mo 2.68, Mo 2.85", "Mo 3.38", "N 1.95", "Mo 2.49, Mo 2.57, Mo 2.68, Mo 2.85"], "heights_over_the_clean_slab's_highest_atom_but_H_ang": [1.39, 3.07, 1.45, 1.39], "largest_move_of_a_slab_atom_but_H_ang": 0.51, "bader_charge_e": -1.58, "atoms'_Hirshfeld_moments_muB": [0.0, 0.0, 0.0, 0.0], "moment_of_the_cell_muB": 0.0, "work_function_eV": 4.38, "binding_within_the_cluster_lifted_off_and_frozen_eV": 14.16, "binding_of_that_frozen_cluster_to_the_slab_eV": 14.63, "distance_to_its_periodic_image_ang": 9.4, "atoms_from_its_middle_ang": ["Ir -0.96 -1.63 -0.44", "Ir 0.32 -0.32 1.25", "Ir -0.99 0.99 -0.38", "Ir 1.63 0.96 -0.44"], "nearest_slab_atoms_ang": ["N -1.46 1.45 -2.21", "Mo 0.41 -0.41 -2.13", "Mo 0.15 -3.28 -2.06", "Mo 3.28 -0.15 -2.06", "Mo -2.74 -0.40 -2.03", "Mo 0.40 2.74 -2.03", "Mo 3.22 2.65 -2.08", "Mo -2.65 -3.22 -2.08", "Mo -2.81 2.81 -2.26", "N 1.88 -1.88 -2.07"]}, "reacted": {"shape": "planar", "distances_between_neighbours_ang": [2.58, 2.58, 2.8, 2.8], "each_atom's_nearest_in_the_slab_ang": ["N 1.99", "Mo 2.55, Mo 2.68, Mo 2.68", "N 1.99", "Mo 2.50, Mo 2.51, Mo 2.53, Mo 2.53, Mo 2.61"], "heights_over_the_clean_slab's_highest_atom_but_H_ang": [1.04, 1.42, 1.04, 0.44], "slab_bonds_parted": {"Mo–N": 6}, "largest_move_of_a_slab_atom_but_H_ang": 2.1, "bader_charge_e": -2.1, "atoms'_Hirshfeld_moments_muB": [0.0, 0.0, 0.0, 0.0], "moment_of_the_cell_muB": 0.0, "work_function_eV": 4.55, "distance_to_its_periodic_image_ang": 9.3, "atoms_from_its_middle_ang": ["Ir -1.29 1.38 0.05", "Ir 1.26 1.26 0.44", "Ir 1.38 -1.29 0.05", "Ir -1.35 -1.35 -0.54"], "nearest_slab_atoms_ang": ["N 1.62 -3.26 0.13", "N -3.26 1.62 0.13", "Mo 0.23 0.23 -1.66", "Mo -3.05 -3.05 -1.28", "Mo 0.07 -3.38 -1.04", "Mo -3.38 0.07 -1.04", "Mo 3.03 0.15 -1.23", "Mo 0.15 3.03 -1.23", "Mo -1.56 -1.56 -3.14", "Mo 3.00 -3.12 -1.22", "Mo -3.12 3.00 -1.22", "Mo 2.94 2.94 -1.31", "Mo 1.60 -1.62 -3.09", "Mo -1.62 1.60 -3.09", "N -1.56 -4.66 -0.96", "N -4.66 -1.56 -0.96", "N 0.02 -3.00 -3.11", "N -3.00 0.02 -3.11"]}}, "lone_adatom": {"binding_against_the_free_atom_eV": {"PBEsol": 7.21, "r²SCAN+rVV10": 6.41, "RPBE": 5.66}, "in_PBEsol": {"each_atom's_nearest_in_the_slab_ang": ["Mo 2.59, Mo 2.59, Mo 2.62, Mo 2.62"], "heights_over_the_clean_slab's_highest_atom_but_H_ang": [1.36], "largest_move_of_a_slab_atom_but_H_ang": 0.12, "bader_charge_e": -0.74, "atoms'_Hirshfeld_moments_muB": [0.0], "moment_of_the_cell_muB": 0.0, "work_function_eV": 3.97}}, "free_atom's_unpaired_electrons": {"PBEsol": 3.0, "r²SCAN+rVV10": 3.0, "RPBE": 3.0}, "bulk_metal_cohesive_energy_eV": {"PBEsol": 8.38, "r²SCAN+rVV10": 7.58, "RPBE": 6.53}, "clean_slab_in_PBEsol": {"work_function_eV": 3.91}, "other_runs": "Those of the lone adatom, the clean slab and the other references are in this pair's record of two atoms, and each smaller cluster's in its own.", "notes_on_the_results": {"doubts": ["With 1, 2, 3 and 4 Ir a reacted structure lies lower in PBEsol, so the intact ones that the energies use are only metastable.", "The clean slab is magnetic in r²SCAN+rVV10, which may be an artefact, and the energies there include whatever of that magnetism the metal quenches."]}, "run_times": ["relaxations with a learned potential, and not DFT, 5 runs (100 atoms): 1 to 19 s each on one shared H100.", "search for a cluster's structures on the learned potential PET-MAD-S v1.6.0 (100 atoms): 544 s on 8 vCPUs (Intel Xeon).", "search for a cluster's structures on the learned potential PET-OMat-S v1.0.0 (100 atoms): 897 s on 8 vCPUs (AMD EPYC).", "PBEsol points of a first look at a cluster, in the DFT code, 14 runs (100 atoms): 115 to 234 s each on 16 vCPUs (AMD EPYC, Intel Xeon).", "PBEsol points of a first look at a cluster (first steps chosen on PET-OMat-S v1.0.0, corrected to them), in the DFT code, 6 runs (100 atoms): 136 to 368 s each on 16 vCPUs (AMD EPYC, Intel Xeon).", "PBEsol points of a first look at a cluster (first steps chosen on PET-MAD-S v1.6.0, corrected to them), in the DFT code, 5 runs (100 atoms): 132 to 433 s each on 16 vCPUs (AMD EPYC, Intel Xeon).", "PBEsol points that relax a cluster (first steps chosen on PET-OMat-S v1.0.0, corrected to them), in the DFT code, 3 runs (100 atoms): 110 to 150 s each on 8 vCPUs (AMD EPYC, Intel Xeon).", "PBEsol points that relax a cluster, in the DFT code, 5 runs (100 atoms): 172 to 241 s each on 8 vCPUs (AMD EPYC, Intel Xeon).", "PBEsol points that relax a cluster (first steps chosen on PET-MAD-S v1.6.0, corrected to them), in the DFT code (100 atoms): 132 s on 8 vCPUs (AMD EPYC).", "PBEsol points that relax a cluster, with the search for lower states (first steps chosen on PET-OMat-S v1.0.0, corrected to them), in the DFT code, 3 runs (100 atoms): 361 to 513 s each on 32 vCPUs (AMD EPYC, Intel Xeon).", "PBEsol points that relax a cluster, with the search for lower states, in the DFT code, 2 runs (100 atoms): 369 to 467 s each on 32 vCPUs (AMD EPYC, Intel Xeon).", "r²SCAN+rVV10 points that relax a cluster, with the search for lower states (first steps chosen on PET-OMat-S v1.0.0, corrected to them), in the DFT code (100 atoms): 1,150 s on 32 vCPUs (AMD EPYC).", "RPBE points that relax a cluster, with the search for lower states (first steps chosen on PET-OMat-S v1.0.0, corrected to them), in the DFT code (100 atoms): 687 s on 32 vCPUs (AMD EPYC).", "PBEsol single points of a cluster lifted off its slab, with the search for lower states, in the DFT code, 2 runs (4 atoms): 104 to 206 s each on 8 vCPUs (AMD EPYC, Intel Xeon).", "r²SCAN+rVV10 points that relax a cluster, with the search for lower states, in the DFT code (100 atoms): 908 s on 32 vCPUs (AMD EPYC).", "RPBE points that relax a cluster, with the search for lower states, in the DFT code (100 atoms): 690 s on 32 vCPUs (AMD EPYC)."]}